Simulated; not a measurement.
{"series": "Adsorption of compounds of C on α-cristobalite SiO₂(101) with 2.4 OSiMe₃ and 2.4 OH per nm²", "what_changes": "the ligands", "about": "These values are gathered from the members' own records, and the series may have further members that aren't given here. A pair of members is compared in the methods that have both. The methods disagree on it if two put it in opposite orders, each by more than any stated margin, and it's otherwise too close to tell if one is within that margin. Signs are counted likewise. A percentage is null where the mean size is within the margin. Agreement between methods doesn't show that they're right.", "quantities": [{"quantity": "adsorption energy, in eV", "methods_and_checks": ["Plane-wave PAW DFT, with one adsorbate in a periodic slab's cell. A learned potential proposed the poses, r²SCAN+rVV10 relaxed the best, and the other functionals took its lowest structure, which they relaxed again on metals and left as it was elsewhere, so another form may be lower in them. Each value is for the lowest structure found in which the adsorbate stays whole, counted from the clean slab and the free adsorbate, and is negative for binding. A member that reacted in every start, or in effect in its lowest structure, is missing. Reactions weren't searched for and no barrier was calculated, so a member with no remark on a lower product may be only metastable too. Members can also differ in their cell, as each one's coverage shows, and unlike surfaces in their slab's thickness and in how fully they're ended."], "members": [{"member": "CH4", "note": "0.6 per nm²; no bond to the surface, reaching below the outermost atoms; its class is unchecked against measurements", "r²SCAN+rVV10": -0.22, "rev-vdW-DF2": -0.19, "RPBE-D3": -0.22, "HSE06-D3": -0.23, "ωB97M-V": -0.24}, {"member": "CH3F", "note": "0.6 per nm²; hydrogen-bonded, reaching below the outermost atoms; its class is unchecked against measurements", "r²SCAN+rVV10": -0.43, "rev-vdW-DF2": -0.37, "RPBE-D3": -0.32, "HSE06-D3": -0.37, "ωB97M-V": -0.42}, {"member": "CH2F2", "note": "0.6 per nm²; hydrogen-bonded, reaching below the outermost atoms; its class is unchecked against measurements", "r²SCAN+rVV10": -0.46, "rev-vdW-DF2": -0.39, "RPBE-D3": -0.33, "HSE06-D3": -0.39, "ωB97M-V": -0.46}, {"member": "CHF3", "note": "0.6 per nm²; no bond to the surface, reaching below the outermost atoms; its class is unchecked against measurements", "r²SCAN+rVV10": -0.41, "rev-vdW-DF2": -0.28, "RPBE-D3": -0.22, "HSE06-D3": -0.26, "ωB97M-V": -0.39}, {"member": "CF4", "note": "0.6 per nm²; no bond to the surface, reaching below the outermost atoms; its class is unchecked against measurements", "r²SCAN+rVV10": -0.31, "rev-vdW-DF2": -0.2, "RPBE-D3": -0.11, "HSE06-D3": -0.17, "ωB97M-V": -0.29}], "agreement": {"margin": 0.05, "all methods": {"on_each_member's_sign": {"agree": 5, "disagree": 0}, "on_each_pair's_order": {"agree": 5, "disagree": 1, "too_close_to_tell": 4}}, "rev-vdW-DF2 against r²SCAN+rVV10": {"on_each_member's_sign": {"agree": 5, "disagree": 0}, "on_each_pair's_order": {"agree": 6, "disagree": 0, "too_close_to_tell": 4}, "mean_difference": 0.08, "mean_absolute_difference_as_percent_of_the_mean_size": 21.9, "mean_absolute_difference_in_changes_between_members_as_percent_of_their_mean_size": 41.7}, "RPBE-D3 against r²SCAN+rVV10": {"on_each_member's_sign": {"agree": 5, "disagree": 0}, "on_each_pair's_order": {"agree": 5, "disagree": 1, "too_close_to_tell": 4}, "mean_difference": 0.126, "mean_absolute_difference_as_percent_of_the_mean_size": 34.4, "mean_absolute_difference_in_changes_between_members_as_percent_of_their_mean_size": 80.0}, "HSE06-D3 against r²SCAN+rVV10": {"on_each_member's_sign": {"agree": 5, "disagree": 0}, "on_each_pair's_order": {"agree": 5, "disagree": 1, "too_close_to_tell": 4}, "mean_difference": 0.082, "mean_absolute_difference_as_percent_of_the_mean_size": 23.5, "mean_absolute_difference_in_changes_between_members_as_percent_of_their_mean_size": 66.7}, "ωB97M-V against r²SCAN+rVV10": {"on_each_member's_sign": {"agree": 5, "disagree": 0}, "on_each_pair's_order": {"agree": 6, "disagree": 0, "too_close_to_tell": 4}, "mean_difference": 0.006, "mean_absolute_difference_as_percent_of_the_mean_size": 3.8, "mean_absolute_difference_in_changes_between_members_as_percent_of_their_mean_size": 16.7}}}]}